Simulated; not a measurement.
{"material": "F-43m CdTe(110) on I-42d ZnSnSb₂(110)", "family": "junctions of semiconductors and insulators", "design": {"substrate": "ZnSnSb2", "film": "CdTe", "fit": 1}, "method": "One abrupt interface between two stoichiometric slabs in vacuum, at 0 K, with the film strained to the substrate. Indices are on the axes of each space group's standard setting. Each crystal was relaxed beforehand in r²SCAN+rVV10 in VASP. The learned potential PET-MAD ranked its faces and endings, and with D3 chose the arrangement, and but for magnetic metals and some other magnets set the film's thinning and inner displacements and each slab's far face, which DFT holds as they are. r²SCAN+rVV10 in our DFT code (PAW, 480 eV, dipole correction) relaxed up to 6 Å on each side of the interface, and the same atoms of each slab alone, for up to three pairs of endings. The values are those of the pair with the highest work of separation less the cost of its two cuts, which is the potential's less what the bare slabs gain in DFT. Band edges are those of the unstrained bulk crystals in HSE06, plus any spin–orbit shift from r²SCAN in VASP, lined up by the atoms' potentials in each slab's middle, and followed to the interface along any field there.", "check_against_measurements": {"summary": "The valence offsets were compared with published measurements on 103 pairs, whatever face was measured, and the conduction offsets on 40, many of them derived from measured gaps. They were 0.91 and 0.93 eV off (root mean square). Half of the valence offsets were within 0.38 eV, but 19 missed by over 1 eV, and the worst by 3.9 eV. Sorted afterwards, those with a face that is said to be made neutral by a partly filled plane, or with a warning of a field, did no better than predicting no change, and those with a gap of over 6 eV were about 1.2 eV off. The work and the dipole are unchecked. About a fifth of the library was added after this comparison: most of its magnets, ordered alloys and semimetals, every crystal of over 24 atoms, and those with Pr, Nd or a noble gas.", "properties": {"valence offset": {"bar": "missed, with a mean error in a change of 0.92 eV, against a bar of 0.35 and 1.76 for predicting no change", "least_change_taken_as_resolved": "0.95 eV"}, "conduction offset": {"bar": "missed, with a mean error in a change of 0.70 eV, against a bar of 0.35 and 1.42 for predicting no change", "least_change_taken_as_resolved": "0.95 eV"}}}, "known_limit": "Our DFT code often warns that a k-mesh, which is shifted off Γ, lacks the crystal's symmetry. For 107 bulk crystals with that warning, the HSE06 gaps were within 0.1 eV of VASP's. Its effect on the slabs is untested.", "warnings": ["Nothing tests how far the two crystals would react in time, or whether this interface could be grown. Other faces, endings or oxygen contents can give very different values."], "caution": "Some of these results are doubtful; see the notes after them.", "substrate": {"formula": "ZnSnSb2", "space_group": "I-42d", "lattice_lengths_A": [6.287, 6.287, 12.616], "face": "(110)", "cells_in_the_ending": 1, "outer_planes_before_relaxing": "ZnSnSb₂, ZnSnSb₂ at 2.3 Å", "on_the_relaxed_bare_face": "each element's outermost atom lies at a depth of 0.0 Å for Sb, 0.8 Å for Sn and 0.8 Å for Zn", "hse06_gap_eV": 0.36, "r2scan_rvv10_gap_without_spin_orbit_coupling_eV": 0.23, "spin_orbit_coupling_included": true, "bare_ionisation_energy_eV": 4.61, "bare_electron_affinity_eV": 4.25}, "film": {"formula": "CdTe", "space_group": "F-43m", "lattice_lengths_A": [6.527, 6.527, 6.527], "face": "(110)", "cells_in_the_ending": 1, "outer_planes_before_relaxing": "CdTe, CdTe at 2.3 Å", "on_the_relaxed_bare_face": "each element's outermost atom lies at a depth of 0.0 Å for Te and 0.9 Å for Cd", "note": "The lattice lengths are the unstrained crystal's, and the bare levels the strained film's.", "hse06_gap_eV": 1.29, "r2scan_rvv10_gap_without_spin_orbit_coupling_eV": 1.17, "spin_orbit_coupling_included": true, "bare_ionisation_energy_eV": 5.37, "bare_electron_affinity_eV": 4.08}, "fit": "2 cells of CdTe(110) on 1 of ZnSnSb₂(110), with [1-1-2] along [1-11], in 56.1 Å² and 80 atoms; the film is strained by −3.4% and −3.7% in the plane and +3.7% along its normal", "values": {"valence_offset_eV": -0.78, "conduction_offset_eV": 0.15, "work_of_separation_J_per_m2": 0.96, "shortest_distance_across_A": 2.65, "interface_dipole_eV": -0.02, "alignment": "between types I and II, as the two conduction edges are nearly level"}, "standard_errors": {}, "definitions": {"valence_offset_eV": "The film's valence edge less the substrate's.", "conduction_offset_eV": "The film's conduction edge less the substrate's.", "work_of_separation_J_per_m2": "The energy to part the interface into two relaxed slabs, with the film still strained.", "shortest_distance_across_A": "The shortest distance between an atom of the substrate and one of the film.", "interface_dipole_eV": "How far joining raises the film's levels against the substrate's, from where a common vacuum level puts them."}, "search": ["the learned potential PET-MAD, with D3's dispersion, relaxed 32 placings, and has a work of separation of 0.99 J/m² for this one", "ZnSnSb₂ ends, before relaxing and in one cell of its face, in ZnSnSb₂, ZnSnSb₂ at 2.3 Å", "CdTe ends, before relaxing and in one cell of its face, in CdTe, CdTe at 2.3 Å"], "other_endings": [], "bonding": "shortest distance across 2.65 Å (Te–Zn, the film's atom first); contacts within 1.17 times their covalent radii and 0.7 Å of both atoms' shortest: Te–Zn 1.8 per nm² at 2.65 Å, Cd–Sb 3.6 per nm² at 2.74–2.78 Å, Te–Sn 1.8 per nm² at 2.84 Å", "structure": {"cell_A": [[7.717, 0.0, 0.0], [-2.595, 7.268, 0.0], [0.0, 0.0, 57.6]], "symbols": "Sb Zn Sn Sb Sb Zn Sn Sb Sb Zn Sn Sb Sb Zn Sn Sb Sb Zn Sn Sb Sb Zn Sn Sb Sb Zn Sn Sb Sb Zn Sn Sb Sb Zn Sn Sb Sb Zn Sn Sb Cd Te Cd Te Cd Te Cd Te Cd Te Cd Te Cd Te Cd Te Cd Te Cd Te Cd Te Cd Te Cd Te Cd Te Cd Te Cd Te Cd Te Cd Te Cd Te Cd Te", "substrate_atoms": 40, "positions_from_the_learned_potential_A": [[3.66, 2.76, 6.69], [3.43, 0.21, 7.45], [6.1, 3.93, 7.45], [-1.46, 6.55, 6.65], [2.65, 6.46, 9.04], [-2.51, 7.2, 9.0], [2.55, 3.64, 9.14], [-0.06, 2.57, 9.3], [-1.38, 6.27, 11.23], [-1.3, 3.63, 11.37], [3.86, 0.0, 11.37], [3.92, 2.82, 11.49], [0.06, 2.82, 13.47], [2.56, 3.63, 13.59], [0.0, 0.0, 13.59], [2.48, 6.26, 13.71], [3.78, 2.63, 15.69], [1.26, 7.27, 15.81], [-1.3, 3.63, 15.81], [-1.24, 6.46, 15.93], [2.62, 6.46, 17.92], [0.0, 0.0, 18.04], [2.56, 3.63, 18.04], [-0.08, 2.63, 18.16], [-1.37, 6.26, 20.14], [-1.3, 3.63, 20.26], [3.86, 0.0, 20.26], [3.92, 2.82, 20.38], [0.07, 2.81, 22.34], [2.56, 3.63, 22.48], [5.12, 7.26, 22.48], [2.48, 6.26, 22.58], [3.79, 2.6, 24.57], [1.29, 7.24, 24.7], [6.41, 3.63, 24.66], [-1.22, 6.45, 24.81], [2.56, 6.51, 26.83], [5.05, 7.19, 26.88], [2.49, 3.73, 26.8], [-0.08, 2.57, 26.95], [1.99, 4.01, 50.09], [2.15, 6.62, 50.95], [6.33, 3.67, 48.41], [3.65, 2.83, 48.24], [2.39, 3.72, 45.93], [2.3, 6.51, 45.93], [3.69, 0.09, 43.53], [3.6, 2.87, 43.53], [2.39, 3.72, 41.14], [2.3, 6.51, 41.14], [6.25, 3.72, 38.75], [3.6, 2.87, 38.75], [2.39, 3.72, 36.35], [2.3, 6.51, 36.35], [6.25, 3.72, 33.96], [3.6, 2.87, 33.96], [2.37, 3.75, 31.59], [2.31, 6.53, 31.58], [6.36, 3.75, 29.13], [3.67, 2.82, 29.22], [7.15, 0.38, 50.09], [-0.41, 2.99, 50.95], [3.77, 0.03, 48.41], [-1.5, 6.46, 48.24], [7.55, 0.09, 45.93], [-0.26, 2.87, 45.93], [6.25, 3.72, 43.53], [-1.56, 6.51, 43.53], [7.55, 0.09, 41.14], [-0.26, 2.87, 41.14], [3.69, 0.09, 38.75], [-1.56, 6.51, 38.75], [7.55, 0.09, 36.35], [-0.26, 2.87, 36.35], [3.69, 0.09, 33.96], [-1.56, 6.51, 33.96], [7.57, 0.08, 31.57], [-0.27, 2.87, 31.57], [1.18, 7.22, 29.1], [-1.53, 6.53, 29.16]], "relaxed_positions_A": [[3.66, 2.76, 6.69], [3.43, 0.21, 7.45], [6.1, 3.93, 7.45], [-1.46, 6.55, 6.65], [2.65, 6.46, 9.04], [-2.51, 7.2, 9.0], [2.55, 3.64, 9.14], [-0.06, 2.57, 9.3], [-1.38, 6.27, 11.23], [-1.3, 3.63, 11.37], [3.86, 0.0, 11.37], [3.92, 2.82, 11.49], [0.06, 2.82, 13.47], [2.56, 3.63, 13.59], [0.0, 0.0, 13.59], [2.48, 6.26, 13.71], [3.78, 2.63, 15.69], [1.26, 7.27, 15.81], [-1.3, 3.63, 15.81], [-1.24, 6.46, 15.93], [2.62, 6.46, 17.92], [0.0, 0.0, 18.04], [2.56, 3.63, 18.04], [-0.08, 2.63, 18.16], [-1.37, 6.26, 20.14], [-1.3, 3.63, 20.26], [3.86, 0.0, 20.26], [3.92, 2.82, 20.38], [0.06, 2.8, 22.34], [2.56, 3.63, 22.48], [5.13, 7.24, 22.49], [2.48, 6.27, 22.59], [3.79, 2.61, 24.57], [1.29, 7.24, 24.69], [6.42, 3.63, 24.66], [-1.22, 6.44, 24.82], [2.55, 6.51, 26.84], [5.05, 7.2, 26.87], [2.5, 3.73, 26.81], [-0.07, 2.58, 26.96], [2.0, 4.02, 50.1], [2.15, 6.63, 50.96], [6.33, 3.67, 48.42], [3.66, 2.84, 48.25], [2.39, 3.73, 45.94], [2.3, 6.51, 45.93], [3.69, 0.1, 43.54], [3.6, 2.88, 43.54], [2.39, 3.73, 41.15], [2.3, 6.51, 41.15], [6.25, 3.73, 38.76], [3.6, 2.88, 38.75], [2.39, 3.73, 36.36], [2.3, 6.51, 36.36], [6.25, 3.73, 33.97], [3.6, 2.88, 33.97], [2.37, 3.75, 31.59], [2.31, 6.53, 31.6], [6.37, 3.75, 29.13], [3.67, 2.81, 29.23], [7.15, 0.38, 50.1], [-0.41, 2.99, 50.96], [3.77, 0.04, 48.42], [-1.5, 6.47, 48.25], [7.55, 0.1, 45.94], [-0.26, 2.88, 45.93], [6.25, 3.73, 43.54], [-1.56, 6.51, 43.54], [7.55, 0.1, 41.15], [-0.26, 2.88, 41.15], [3.69, 0.1, 38.76], [-1.56, 6.51, 38.75], [7.55, 0.1, 36.36], [-0.26, 2.88, 36.36], [3.69, 0.1, 33.97], [-1.56, 6.51, 33.97], [7.57, 0.08, 31.57], [-0.27, 2.87, 31.59], [1.18, 7.21, 29.11], [-1.54, 6.53, 29.17]], "largest_force_eV_per_A": 0.016}, "notes_on_the_results": {"warnings": ["r²SCAN all but closes ZnSnSb₂'s gap, so its edges are less sure."]}, "run_times": ["structure search with the learned potential PET-MAD and D3 (80 atoms): 120 s on 16 vCPUs (Intel Xeon).", "r²SCAN+rVV10 potentials and edges of a bulk crystal in our DFT code, 2 runs (2 to 8 atoms): 4 to 10 s each on 16 vCPUs (AMD EPYC).", "HSE06 band edges of a bulk crystal in our DFT code, 2 runs (2 to 8 atoms): 9 to 34 s each on 16 vCPUs (AMD EPYC, Intel Xeon).", "r²SCAN+rVV10 relaxation of a slab in our DFT code, 3 runs (40 to 80 atoms): 27 to 88 s each on 16 vCPUs (AMD EPYC).", "r²SCAN+rVV10 single point of a slab in our DFT code, 3 runs (40 to 80 atoms): 33 to 183 s each on 16 vCPUs (AMD EPYC)."]}